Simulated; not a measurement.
{"material": "Pnma PbBr₂(001) on Pnnm Bi₂O₂S(021)", "family": "junctions of semiconductors and insulators", "design": {"substrate": "Bi2O2S", "film": "PbBr2", "fit": 1}, "method": "One abrupt interface between two stoichiometric slabs in vacuum, at 0 K, with the film strained to the substrate. Indices are on the axes of each space group's standard setting. Each crystal was relaxed beforehand in r²SCAN+rVV10 in VASP. The learned potential PET-MAD ranked its faces and endings, and with D3 chose the arrangement, and but for magnetic metals and some other magnets set the film's thinning and inner displacements and each slab's far face, which DFT holds as they are. r²SCAN+rVV10 in our DFT code (PAW, 480 eV, dipole correction) relaxed up to 6 Å on each side of the interface, and the same atoms of each slab alone, for up to three pairs of endings. The values are those of the pair with the highest work of separation less the cost of its two cuts, which is the potential's less what the bare slabs gain in DFT. Band edges are those of the unstrained bulk crystals in HSE06, plus any spin–orbit shift, lined up by the atoms' potentials in each slab's middle, and followed to the interface along any field there. The spin–orbit shifts of Bi₂O₂S and PbBr₂ are HSE06's own, on that build. They're how far the whole zone's edges move, against the mean potential, when the coupling is turned on.", "check_against_measurements": {"summary": "The valence offsets were compared with published measurements on 103 pairs, whatever face was measured, and the conduction offsets on 40, many of them derived from measured gaps. They were 0.91 and 0.93 eV off (root mean square). Half of the valence offsets were within 0.38 eV, but 19 missed by over 1 eV, and the worst by 3.9 eV. Sorted afterwards, those with a face that is said to be made neutral by a partly filled plane, or with a warning of a field, did no better than predicting no change, and those with a gap of over 6 eV were about 1.2 eV off. The work and the dipole are unchecked. About a fifth of the library was added after this comparison: most of its magnets, ordered alloys and semimetals, every crystal of over 24 atoms, and those with Pr, Nd or a noble gas.", "properties": {"valence offset": {"bar": "missed, with a mean error in a change of 0.92 eV, against a bar of 0.35 and 1.76 for predicting no change", "least_change_taken_as_resolved": "0.95 eV"}, "conduction offset": {"bar": "missed, with a mean error in a change of 0.70 eV, against a bar of 0.35 and 1.42 for predicting no change", "least_change_taken_as_resolved": "0.95 eV"}}}, "warnings": ["Nothing tests how far the two crystals would react in time, or whether this interface could be grown. Other faces, endings or oxygen contents can give very different values."], "caution": "Some of these results are doubtful; see the notes after them.", "substrate": {"formula": "Bi2O2S", "space_group": "Pnnm", "lattice_lengths_A": [3.871, 11.922, 3.836], "face": "(021)", "cells_in_the_ending": 1, "outer_planes_before_relaxing": "Bi, O₂S at 0.7 Å, Bi₂ at 1.5 Å, O₂S at 2.3 Å (the cut goes through a plane of Bi₂, and leaves it partly filled, with Bi)", "on_the_relaxed_bare_face": "each element's outermost atom lies at a depth of 0.0 Å for Bi, 0.4 Å for O and 0.6 Å for S", "hse06_gap_eV": 1.23, "r2scan_rvv10_gap_without_spin_orbit_coupling_eV": 1.17, "spin_orbit_coupling_included": true, "bare_ionisation_energy_eV": 5.45, "bare_electron_affinity_eV": 4.22}, "film": {"formula": "PbBr2", "space_group": "Pnma", "lattice_lengths_A": [8.011, 4.732, 9.574], "face": "(001)", "cells_in_the_ending": 1, "outer_planes_before_relaxing": "Br, PbBr at 0.7 Å, PbBr at 2.4 Å", "on_the_relaxed_bare_face": "each element's outermost atom lies at a depth of 0.0 Å for Br and 1.0 Å for Pb", "note": "The lattice lengths are the unstrained crystal's, and the bare levels the strained film's.", "hse06_gap_eV": 3.39, "r2scan_rvv10_gap_without_spin_orbit_coupling_eV": 3.55, "spin_orbit_coupling_included": true, "bare_ionisation_energy_eV": 6.87, "bare_electron_affinity_eV": 3.48}, "fit": "3 cells of PbBr₂(001) on 2 of Bi₂O₂S(021), with [100] along [100], in 109.7 Å² and 212 atoms; the film is strained by −0.1% and −3.4% in the plane and +1.8% along its normal", "values": {"valence_offset_eV": -0.78, "conduction_offset_eV": 1.39, "work_of_separation_J_per_m2": 0.32, "shortest_distance_across_A": 2.26, "interface_dipole_eV": 0.64, "alignment": "straddling (type I), with the lower conduction edge in Bi₂O₂S and the higher valence edge in Bi₂O₂S"}, "standard_errors": {}, "definitions": {"valence_offset_eV": "The film's valence edge less the substrate's.", "conduction_offset_eV": "The film's conduction edge less the substrate's.", "work_of_separation_J_per_m2": "The energy to part the interface into two relaxed slabs, with the film still strained.", "shortest_distance_across_A": "The shortest distance between an atom of the substrate and one of the film.", "interface_dipole_eV": "How far joining raises the film's levels against the substrate's, from where a common vacuum level puts them."}, "search": ["the learned potential PET-MAD, with D3's dispersion, relaxed 32 placings, and has a work of separation of 0.31 J/m² for this one", "Bi₂O₂S ends, before relaxing and in one cell of its face, in Bi, O₂S at 0.7 Å, Bi₂ at 1.5 Å, O₂S at 2.3 Å (the cut goes through a plane of Bi₂, and leaves it partly filled, with Bi)", "PbBr₂ ends, before relaxing and in one cell of its face, in Br, PbBr at 0.7 Å, PbBr at 2.4 Å"], "other_endings": [], "bonding": "shortest distance across 2.26 Å (Pb–O, the film's atom first); contacts within 1.17 times their covalent radii and 0.7 Å of both atoms' shortest: Pb–O 0.9 per nm² at 2.26 Å, Br–Bi 0.9 per nm² at 2.99 Å", "structure": {"cell_A": [[7.741, 0.0, 0.0], [0.0, 14.176, 0.0], [0.0, 0.0, 56.0]], "symbols": "Bi O S O Bi Bi O S O Bi Bi O S O Bi Bi O S O Bi Bi O S O Bi Bi O S O Bi Bi O S O Bi Bi O S O Bi Bi O S O Bi Bi O S O Bi Bi O S O Bi Bi O S O Bi Bi O S O Bi Bi O S O Bi Bi O S O Bi Bi O S O Bi Bi O S O Bi Bi O S O Bi Bi O S O Bi Bi O S O Bi Bi O S O Bi Bi O S O Bi Bi O S O Bi Bi O S O Bi Bi O S O Bi Bi O S O Bi Bi O S O Bi Bi O S O Bi Br Pb Br Br Pb Br Br Pb Br Br Pb Br Br Pb Br Br Pb Br Br Pb Br Br Pb Br Br Pb Br Br Pb Br Br Pb Br Br Pb Br Br Pb Br Br Pb Br Br Pb Br Br Pb Br Br Pb Br Br Pb Br Br Pb Br Br Pb Br Br Pb Br Br Pb Br Br Pb Br Br Pb Br", "substrate_atoms": 140, "positions_from_the_learned_potential_A": [[0.03, 5.68, 6.85], [2.13, 4.41, 7.26], [2.17, 7.66, 7.49], [1.7, 11.39, 7.56], [3.38, 10.32, 8.27], [1.69, 13.44, 8.46], [3.65, 12.47, 9.08], [0.04, 1.79, 9.16], [0.18, 5.29, 8.96], [2.15, 3.99, 9.36], [0.27, 7.28, 10.06], [2.17, 6.3, 10.73], [2.08, 9.87, 10.64], [1.72, 13.4, 10.66], [3.58, 12.42, 11.43], [1.51, 1.49, 11.63], [3.65, 0.26, 12.32], [0.0, 3.8, 12.32], [0.22, 7.33, 12.33], [2.25, 6.27, 13.01], [0.31, 9.45, 13.25], [2.16, 8.39, 13.93], [1.94, 11.92, 13.93], [1.71, 1.28, 13.94], [3.56, 0.22, 14.62], [1.62, 3.4, 14.86], [3.65, 2.34, 15.54], [0.0, 5.87, 15.55], [0.22, 9.41, 15.55], [2.25, 8.35, 16.24], [0.31, 11.53, 16.47], [2.16, 10.46, 17.15], [1.94, 14.0, 17.16], [1.71, 3.36, 17.17], [3.56, 2.3, 17.85], [1.62, 5.48, 18.08], [3.65, 4.41, 18.77], [0.0, 7.95, 18.77], [0.22, 11.49, 18.78], [2.25, 10.42, 19.46], [0.31, 13.6, 19.7], [2.16, 12.54, 20.38], [1.94, 1.9, 20.39], [1.71, 5.43, 20.39], [3.56, 4.37, 21.07], [1.62, 7.55, 21.31], [3.65, 6.49, 21.99], [0.0, 10.03, 22.0], [0.22, 13.56, 22.0], [2.25, 12.5, 22.69], [0.31, 1.5, 22.92], [2.17, 0.42, 23.58], [1.9, 4.06, 23.55], [1.75, 7.51, 23.59], [3.53, 6.34, 24.27], [1.65, 9.53, 24.56], [3.66, 8.57, 25.31], [0.11, 12.06, 25.31], [0.25, 1.46, 25.18], [2.17, 0.41, 25.86], [0.24, 3.71, 26.48], [2.12, 2.49, 26.81], [1.77, 6.2, 26.77], [1.66, 9.5, 26.89], [3.63, 8.5, 27.52], [1.51, 11.55, 27.77], [3.58, 10.6, 28.35], [0.1, 0.15, 28.28], [0.28, 3.37, 28.57], [2.08, 2.11, 28.99], [3.9, 5.68, 6.85], [6.0, 4.41, 7.26], [6.04, 7.66, 7.49], [5.57, 11.39, 7.56], [7.25, 10.32, 8.27], [5.56, 13.44, 8.46], [7.52, 12.47, 9.08], [3.92, 1.79, 9.16], [4.05, 5.29, 8.96], [6.02, 3.99, 9.36], [4.14, 7.28, 10.06], [6.04, 6.3, 10.73], [5.95, 9.87, 10.64], [5.59, 13.4, 10.66], [7.45, 12.42, 11.43], [5.38, 1.49, 11.63], [7.52, 0.26, 12.32], [3.87, 3.8, 12.32], [4.09, 7.33, 12.33], [6.12, 6.27, 13.01], [4.18, 9.45, 13.25], [6.03, 8.39, 13.93], [5.81, 11.92, 13.93], [5.58, 1.28, 13.94], [7.43, 0.22, 14.62], [5.49, 3.4, 14.86], [7.52, 2.34, 15.54], [3.87, 5.87, 15.55], [4.09, 9.41, 15.55], [6.12, 8.35, 16.24], [4.18, 11.53, 16.47], [6.03, 10.46, 17.15], [5.81, 14.0, 17.16], [5.58, 3.36, 17.17], [7.43, 2.3, 17.85], [5.49, 5.48, 18.08], [7.52, 4.41, 18.77], [3.87, 7.95, 18.77], [4.09, 11.49, 18.78], [6.12, 10.42, 19.46], [4.18, 13.6, 19.7], [6.03, 12.54, 20.38], [5.81, 1.9, 20.39], [5.58, 5.43, 20.39], [7.43, 4.37, 21.07], [5.49, 7.55, 21.31], [7.52, 6.49, 21.99], [3.87, 10.03, 22.0], [4.09, 13.56, 22.0], [6.12, 12.5, 22.69], [4.18, 1.5, 22.92], [6.03, 0.44, 23.55], [5.75, 4.04, 23.54], [5.57, 7.48, 23.61], [7.38, 6.27, 24.25], [5.55, 9.52, 24.59], [7.54, 8.47, 25.25], [4.08, 12.08, 25.33], [4.07, 1.52, 25.21], [6.14, 0.38, 25.89], [4.1, 3.54, 26.34], [6.02, 2.51, 26.85], [5.79, 6.11, 26.73], [5.64, 9.48, 26.91], [7.55, 8.02, 27.39], [5.34, 11.59, 27.7], [7.72, 10.72, 28.95], [4.19, 0.09, 28.27], [4.02, 3.25, 28.49], [5.88, 2.08, 29.0], [5.86, 13.07, 49.15], [4.13, 10.71, 48.16], [0.96, 10.71, 48.48], [3.12, 13.07, 46.6], [0.03, 13.07, 46.82], [5.86, 10.71, 45.86], [1.99, 10.7, 44.14], [3.95, 13.07, 43.44], [7.1, 13.07, 43.32], [4.88, 10.71, 41.76], [0.29, 10.7, 41.65], [2.25, 13.07, 40.95], [6.12, 13.07, 39.26], [4.17, 10.71, 38.56], [1.01, 10.7, 38.45], [3.23, 13.07, 36.89], [0.08, 13.07, 36.77], [5.88, 10.72, 36.12], [2.01, 10.62, 34.22], [3.81, 12.88, 33.55], [6.92, 12.92, 33.57], [4.75, 10.73, 31.51], [0.13, 10.69, 31.21], [2.0, 13.13, 31.13], [5.86, 3.62, 49.15], [4.13, 1.26, 48.16], [0.96, 1.25, 48.48], [3.12, 3.62, 46.6], [0.03, 3.62, 46.82], [5.86, 1.26, 45.86], [1.99, 1.25, 44.14], [3.95, 3.62, 43.44], [7.1, 3.62, 43.32], [4.88, 1.26, 41.76], [0.29, 1.25, 41.65], [2.25, 3.62, 40.95], [6.12, 3.62, 39.26], [4.17, 1.26, 38.56], [1.01, 1.25, 38.45], [3.23, 3.62, 36.89], [0.08, 3.62, 36.77], [5.87, 1.25, 36.1], [1.89, 1.19, 34.48], [3.92, 3.76, 33.72], [6.95, 3.65, 33.69], [4.69, 1.33, 32.0], [0.1, 1.09, 32.28], [1.95, 3.75, 31.49], [5.86, 8.34, 49.15], [4.13, 5.98, 48.16], [0.96, 5.98, 48.48], [3.12, 8.34, 46.6], [0.03, 8.35, 46.82], [5.86, 5.98, 45.86], [1.99, 5.97, 44.14], [3.95, 8.34, 43.44], [7.1, 8.34, 43.32], [4.88, 5.98, 41.76], [0.29, 5.98, 41.65], [2.25, 8.35, 40.95], [6.12, 8.35, 39.26], [4.17, 5.98, 38.56], [1.01, 5.98, 38.45], [3.23, 8.34, 36.89], [0.08, 8.34, 36.77], [5.86, 5.97, 36.1], [1.92, 6.14, 34.4], [3.84, 8.42, 33.25], [6.89, 8.45, 33.54], [4.77, 5.91, 31.69], [0.05, 6.08, 32.14], [1.91, 8.22, 30.78]], "relaxed_positions_A": [[0.03, 5.68, 6.85], [2.13, 4.41, 7.26], [2.17, 7.66, 7.49], [1.7, 11.39, 7.56], [3.38, 10.32, 8.27], [1.69, 13.44, 8.46], [3.65, 12.47, 9.08], [0.04, 1.79, 9.16], [0.18, 5.29, 8.96], [2.15, 3.99, 9.36], [0.27, 7.28, 10.06], [2.17, 6.3, 10.73], [2.08, 9.87, 10.64], [1.72, 13.4, 10.66], [3.58, 12.42, 11.43], [1.51, 1.49, 11.63], [3.65, 0.26, 12.32], [0.0, 3.8, 12.32], [0.22, 7.33, 12.33], [2.25, 6.27, 13.01], [0.31, 9.45, 13.25], [2.16, 8.39, 13.93], [1.94, 11.92, 13.93], [1.71, 1.28, 13.94], [3.56, 0.22, 14.62], [1.62, 3.4, 14.86], [3.65, 2.34, 15.54], [0.0, 5.87, 15.55], [0.22, 9.41, 15.55], [2.25, 8.35, 16.24], [0.31, 11.53, 16.47], [2.16, 10.46, 17.15], [1.94, 14.0, 17.16], [1.71, 3.36, 17.17], [3.56, 2.3, 17.85], [1.62, 5.48, 18.08], [3.65, 4.41, 18.77], [0.0, 7.95, 18.77], [0.22, 11.49, 18.78], [2.25, 10.42, 19.46], [0.31, 13.6, 19.7], [2.16, 12.54, 20.38], [1.94, 1.9, 20.39], [1.71, 5.43, 20.39], [3.56, 4.37, 21.07], [1.62, 7.55, 21.31], [3.65, 6.49, 21.99], [0.0, 10.03, 22.0], [0.22, 13.56, 22.0], [2.25, 12.5, 22.69], [0.31, 1.5, 22.92], [2.17, 0.42, 23.58], [1.9, 4.06, 23.56], [1.74, 7.51, 23.6], [3.52, 6.34, 24.26], [1.64, 9.52, 24.57], [3.66, 8.57, 25.32], [0.08, 12.05, 25.36], [0.24, 1.46, 25.19], [2.18, 0.41, 25.85], [0.24, 3.69, 26.49], [2.12, 2.48, 26.81], [1.76, 6.21, 26.78], [1.66, 9.5, 26.9], [3.63, 8.5, 27.52], [1.51, 11.54, 27.79], [3.58, 10.6, 28.36], [0.09, 0.16, 28.32], [0.29, 3.37, 28.58], [2.09, 2.11, 29.0], [3.9, 5.68, 6.85], [6.0, 4.41, 7.26], [6.04, 7.66, 7.49], [5.57, 11.39, 7.56], [7.25, 10.32, 8.27], [5.56, 13.44, 8.46], [7.52, 12.47, 9.08], [3.92, 1.79, 9.16], [4.05, 5.29, 8.96], [6.02, 3.99, 9.36], [4.14, 7.28, 10.06], [6.04, 6.3, 10.73], [5.95, 9.87, 10.64], [5.59, 13.4, 10.66], [7.45, 12.42, 11.43], [5.38, 1.49, 11.63], [7.52, 0.26, 12.32], [3.87, 3.8, 12.32], [4.09, 7.33, 12.33], [6.12, 6.27, 13.01], [4.18, 9.45, 13.25], [6.03, 8.39, 13.93], [5.81, 11.92, 13.93], [5.58, 1.28, 13.94], [7.43, 0.22, 14.62], [5.49, 3.4, 14.86], [7.52, 2.34, 15.54], [3.87, 5.87, 15.55], [4.09, 9.41, 15.55], [6.12, 8.35, 16.24], [4.18, 11.53, 16.47], [6.03, 10.46, 17.15], [5.81, 14.0, 17.16], [5.58, 3.36, 17.17], [7.43, 2.3, 17.85], [5.49, 5.48, 18.08], [7.52, 4.41, 18.77], [3.87, 7.95, 18.77], [4.09, 11.49, 18.78], [6.12, 10.42, 19.46], [4.18, 13.6, 19.7], [6.03, 12.54, 20.38], [5.81, 1.9, 20.39], [5.58, 5.43, 20.39], [7.43, 4.37, 21.07], [5.49, 7.55, 21.31], [7.52, 6.49, 21.99], [3.87, 10.03, 22.0], [4.09, 13.56, 22.0], [6.12, 12.5, 22.69], [4.18, 1.5, 22.92], [6.03, 0.44, 23.56], [5.75, 4.04, 23.55], [5.57, 7.48, 23.61], [7.38, 6.27, 24.24], [5.55, 9.52, 24.6], [7.54, 8.47, 25.28], [4.08, 12.09, 25.34], [4.07, 1.52, 25.22], [6.13, 0.39, 25.89], [4.1, 3.54, 26.35], [6.01, 2.51, 26.86], [5.78, 6.12, 26.75], [5.63, 9.49, 26.92], [7.56, 8.01, 27.41], [5.35, 11.57, 27.72], [7.71, 10.72, 28.97], [4.19, 0.11, 28.29], [4.01, 3.27, 28.5], [5.87, 2.08, 29.02], [5.86, 13.07, 49.1], [4.13, 10.71, 48.11], [0.95, 10.71, 48.43], [3.11, 13.07, 46.55], [0.03, 13.08, 46.77], [5.85, 10.71, 45.81], [1.98, 10.7, 44.09], [3.94, 13.07, 43.39], [7.09, 13.07, 43.27], [4.87, 10.71, 41.71], [0.29, 10.71, 41.6], [2.25, 13.08, 40.9], [6.12, 13.08, 39.21], [4.16, 10.71, 38.51], [1.01, 10.71, 38.41], [3.23, 13.07, 36.84], [0.08, 13.07, 36.72], [5.86, 10.72, 36.08], [2.0, 10.63, 34.21], [3.8, 12.87, 33.56], [6.93, 12.93, 33.54], [4.76, 10.71, 31.51], [0.13, 10.69, 31.22], [2.03, 13.1, 31.12], [5.86, 3.62, 49.1], [4.13, 1.26, 48.11], [0.95, 1.26, 48.43], [3.11, 3.62, 46.55], [0.03, 3.63, 46.77], [5.85, 1.26, 45.81], [1.98, 1.25, 44.09], [3.94, 3.62, 43.39], [7.09, 3.62, 43.27], [4.87, 1.26, 41.71], [0.29, 1.26, 41.6], [2.25, 3.63, 40.9], [6.12, 3.63, 39.21], [4.16, 1.26, 38.51], [1.01, 1.26, 38.41], [3.23, 3.62, 36.84], [0.08, 3.62, 36.72], [5.86, 1.26, 36.06], [1.89, 1.18, 34.46], [3.93, 3.76, 33.7], [6.96, 3.65, 33.64], [4.68, 1.33, 32.0], [0.13, 1.08, 32.23], [1.96, 3.77, 31.48], [5.86, 8.35, 49.1], [4.13, 5.99, 48.11], [0.95, 5.98, 48.43], [3.11, 8.35, 46.55], [0.03, 8.35, 46.77], [5.85, 5.99, 45.81], [1.98, 5.98, 44.09], [3.94, 8.35, 43.39], [7.09, 8.35, 43.27], [4.87, 5.99, 41.71], [0.29, 5.98, 41.6], [2.25, 8.35, 40.9], [6.12, 8.35, 39.21], [4.16, 5.99, 38.51], [1.01, 5.98, 38.41], [3.23, 8.35, 36.84], [0.08, 8.35, 36.72], [5.85, 5.98, 36.06], [1.9, 6.14, 34.38], [3.85, 8.42, 33.27], [6.9, 8.46, 33.53], [4.77, 5.94, 31.68], [0.07, 6.1, 32.09], [1.92, 8.23, 30.75]], "largest_force_eV_per_A": 0.03}, "notes_on_the_results": {"warnings": ["Bi₂O₂S's bare levels, and so the dipole, are those of its partly filled plane, and may be far from a real surface's. So may the line-up, where the crystals hardly bond.", "The comparison with measurements had no search of the whole zone, and took every spin–orbit shift from r²SCAN, so it doesn't test how the edges of Bi₂O₂S and PbBr₂ are found here."]}, "run_times": ["structure search with the learned potential PET-MAD and D3 (212 atoms): 866 s on 16 vCPUs (AMD EPYC).", "r²SCAN+rVV10 potentials and edges of a bulk crystal in our DFT code, 2 runs (10 to 12 atoms): 5 s each on 16 vCPUs (AMD EPYC).", "HSE06 band edges of a bulk crystal in our DFT code, 2 runs (10 to 12 atoms): 11 to 12 s each on 16 vCPUs (AMD EPYC).", "r²SCAN+rVV10 relaxation of a slab in our DFT code, 3 runs (72 to 212 atoms): 27 to 651 s each on 16 vCPUs (Intel Xeon).", "r²SCAN+rVV10 single point of a slab in our DFT code (212 atoms): 182 s on 60 vCPUs (Intel Xeon).", "r²SCAN+rVV10 single point of a slab in our DFT code, 2 runs (72 to 140 atoms): 31 to 118 s each on 16 vCPUs (AMD EPYC, Intel Xeon).", "HSE06 band edges of Bi₂O₂S, at listed points and over the zone, in our DFT code (10 atoms): 16 s on 16 vCPUs (AMD EPYC).", "HSE06 band edges of Bi₂O₂S over the zone, without and with spin–orbit coupling, each started from r²SCAN, in our DFT code (10 atoms): 203 s on 16 vCPUs (Intel Xeon).", "HSE06 band edges of PbBr₂, at listed points and over the zone, in our DFT code (12 atoms): 16 s on 16 vCPUs (AMD EPYC).", "HSE06 band edges of PbBr₂ over the zone, without and with spin–orbit coupling, each started from r²SCAN, in our DFT code (12 atoms): 86 s on 16 vCPUs (Intel Xeon)."]}